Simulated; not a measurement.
{"material": "P6₃/mmc PtSb(10-10) on P6₃mc AlN(11-20)", "family": "metals on semiconductors and insulators", "design": {"substrate": "AlN", "film": "PtSb", "fit": 1}, "method": "One abrupt interface between two stoichiometric slabs in vacuum, at 0 K, with the film strained to the substrate. Indices are on the axes of each space group's standard setting. Each crystal was relaxed beforehand in r²SCAN+rVV10 in VASP. The learned potential PET-MAD ranked its faces and endings, and with D3 chose the arrangement, and but for magnetic metals and some other magnets set the film's thinning and inner displacements and each slab's far face, which DFT holds as they are. r²SCAN+rVV10 in our DFT code (PAW, 480 eV, dipole correction) relaxed up to 6 Å on each side of the interface, and the same atoms of each slab alone, for up to three pairs of endings. The values are those of the pair with the highest work of separation less the cost of its two cuts, which is the potential's less what the bare slabs gain in DFT. Band edges are those of the unstrained bulk crystals in HSE06, plus any spin–orbit shift from r²SCAN in VASP, lined up by the atoms' potentials in each slab's middle, and followed to the interface along any field there.", "check_against_measurements": {"summary": "The barriers were compared with published measurements on 249 pairs, whatever face was measured and with a pair's two barriers related by its measured gap, and were 0.45 eV off for electrons and 0.53 for holes (root mean square), with the largest misses on wide gaps. Their differences between two substrates under one metal beat predicting none, though for electrons only narrowly without the gaps of over 5 eV, but those between two metals on one substrate didn't: they were 0.44 eV off against 0.38, though 70% of those measured at 0.2 eV or more had the right sign. The works were compared with those of 62 pairs, mostly from liquid drops on ceramics or glass and then raised by 28% (the median by which the solid metals' calculated surface energies exceed their liquids' measured surface tensions), and were 0.76 J/m² too high on average, most of all on nitrides, SiC and diamond, and their differences were worse than predicting none (1.04 against 0.54 J/m²). The dipole is unchecked. Where two metals' barriers were calculated to differ by 0.65 eV or more, the measured difference was typically a third of that, so a ranking of metals is the calculation's, and may not hold in real contacts. The 25 electron barriers that were calculated at 0.6 eV or less, with 1.5 eV or more for holes, were 0.5 eV too low on average. About a fifth of the library was added after this comparison: most of its magnets, ordered alloys and semimetals, every crystal of over 24 atoms, and those with Pr, Nd or a noble gas. Eleven electron barriers with those metals, seven of them Cr's, were then 0.77 eV off, or 0.43 without Cr on BN, which was 2.2 eV too low. Three more were stopped unfinished.", "properties": {"electron barrier": {"bar": "missed, with an error in a change of substrate of 0.63 eV, against a bar of 0.40 and 1.31 for predicting no change", "least_change_taken_as_resolved": "0.65 eV"}, "hole barrier": {"bar": "missed, with an error in a change of substrate of 0.80 eV, against a bar of 0.40 and 1.71 for predicting no change", "least_change_taken_as_resolved": "0.8 eV"}}, "failed": {"a barrier's change between two metals on one substrate": "an error of 0.44 eV, against a bar of 0.40 and 0.38 for predicting no change", "work of separation": "an error in a change of 1.04 J/m², against a bar of 0.45 and 0.54 for predicting no change"}}, "known_limit": "Against measurements of liquid metals on crystals with a gap, this method's works of separation did worse than predicting no change. They are those of ideal, clean faces, and can be many times the measured ones, above all on diamond, SiC and nitrides.", "warnings": ["Nothing tests how far the two crystals would react in time, or whether this interface could be grown. Other faces, endings or oxygen contents can give very different values."], "substrate": {"formula": "AlN", "space_group": "P6_3mc", "lattice_lengths_A": [3.102, 3.102, 4.972], "face": "(11-20)", "cells_in_the_ending": 1, "outer_planes_before_relaxing": "Al₂N₂, Al₂N₂ at 1.6 Å", "on_the_relaxed_bare_face": "each element's outermost atom lies at a depth of 0.0 Å for N and 0.2 Å for Al", "hse06_gap_eV": 5.64, "r2scan_rvv10_gap_without_spin_orbit_coupling_eV": 4.88, "spin_orbit_coupling_included": false, "bare_ionisation_energy_eV": 6.85, "bare_electron_affinity_eV": 1.2}, "film": {"formula": "PtSb", "space_group": "P6_3/mmc", "lattice_lengths_A": [4.16, 4.16, 5.52], "face": "(10-10)", "cells_in_the_ending": 1, "outer_planes_before_relaxing": "Sb, Pt₂ at 1.2 Å, Sb at 2.4 Å", "on_the_relaxed_bare_face": "each element's outermost atom lies at a depth of 0.0 Å for Sb and 1.3 Å for Pt", "note": "The lattice lengths are the unstrained crystal's, and the bare levels the strained film's.", "bare_work_function_eV": 4.62}, "fit": "5 cells of PtSb(10-10) on 4 of AlN(11-20), with [0001] along [1-100], in 106.8 Å² and 272 atoms; the film is strained by −2.7% and −4.4% in the plane and +4.0% along its normal", "values": {"electron_barrier_eV": 3.13, "hole_barrier_eV": 2.52, "work_of_separation_J_per_m2": 1.05, "shortest_distance_across_A": 2.23, "interface_dipole_eV": 0.29}, "standard_errors": {}, "definitions": {"electron_barrier_eV": "The substrate's conduction edge less the Fermi level.", "hole_barrier_eV": "The Fermi level less the substrate's valence edge.", "work_of_separation_J_per_m2": "The energy to part the interface into two relaxed slabs, with the film still strained.", "shortest_distance_across_A": "The shortest distance between an atom of the substrate and one of the film.", "interface_dipole_eV": "How far joining raises the film's levels against the substrate's, from where a common vacuum level puts them."}, "search": ["the learned potential PET-MAD, with D3's dispersion, relaxed 32 placings, and has a work of separation of 1.10 J/m² for this one", "AlN ends, before relaxing and in one cell of its face, in Al₂N₂, Al₂N₂ at 1.6 Å", "PtSb ends, before relaxing and in one cell of its face, in Sb, Pt₂ at 1.2 Å, Sb at 2.4 Å"], "other_endings": [], "bonding": "shortest distance across 2.23 Å (Sb–N, the film's atom first); contacts within 1.17 times their covalent radii and 0.7 Å of both atoms' shortest: Sb–N 4.7 per nm² at 2.23–2.33 Å, Pt–Al 2.8 per nm² at 2.70–2.97 Å, Sb–Al 6.6 per nm² at 2.71–2.91 Å", "structure": {"cell_A": [[0.0, 5.372, 0.0], [-19.887, 0.0, 0.0], [0.0, 0.0, 46.08]], "symbols": "Al Al N N Al Al N N Al Al N N Al Al N N Al Al N N Al Al N N Al Al N N Al Al N N Al Al N N Al Al N N Al Al N N Al Al N N Al Al N N Al Al N N Al Al N N Al Al N N Al Al N N Al Al N N Al Al N N Al Al N N Al Al N N Al Al N N Al Al N N Al Al N N Al Al N N Al Al N N Al Al N N Al Al N N Al Al N N Al Al N N Al Al N N Al Al N N Al Al N N Al Al N N Al Al N N Al Al N N Al Al N N Al Al N N Al Al N N Al Al N N Al Al N N Al Al N N Al Al N N Al Al N N Al Al N N Al Al N N Al Al N N Al Al N N Sb Pt Pt Sb Sb Pt Pt Sb Sb Pt Pt Sb Sb Pt Pt Sb Sb Pt Pt Sb Sb Pt Pt Sb Sb Pt Pt Sb Sb Pt Pt Sb Sb Pt Pt Sb Sb Pt Pt Sb Sb Pt Pt Sb Sb Pt Pt Sb Sb Pt Pt Sb Sb Pt Pt Sb Sb Pt Pt Sb Sb Pt Pt Sb Sb Pt Pt Sb Sb Pt Pt Sb Sb Pt Pt Sb Sb Pt Pt Sb", "substrate_atoms": 192, "positions_from_the_learned_potential_A": [[-10.05, 0.73, 7.04], [-12.53, 4.64, 7.04], [-11.81, 0.9, 6.87], [-14.29, 4.48, 6.87], [-9.94, 3.57, 8.35], [-12.43, 1.8, 8.35], [-11.84, 3.58, 8.39], [-14.32, 1.79, 8.39], [-9.95, 0.89, 9.96], [-12.44, 4.48, 9.96], [-11.85, 0.91, 9.95], [-14.34, 4.47, 9.94], [-9.95, 3.58, 11.5], [-12.44, 1.79, 11.5], [-11.85, 3.58, 11.5], [-14.33, 1.79, 11.5], [-9.95, 0.9, 13.05], [-12.44, 4.48, 13.05], [-11.85, 0.9, 13.05], [-14.34, 4.48, 13.05], [-9.95, 3.58, 14.6], [-12.44, 1.79, 14.6], [-11.85, 3.58, 14.6], [-14.34, 1.79, 14.6], [-9.95, 0.9, 16.15], [-12.44, 4.48, 16.15], [-11.85, 0.9, 16.15], [-14.34, 4.48, 16.15], [-9.95, 3.58, 17.7], [-12.44, 1.79, 17.7], [-11.85, 3.58, 17.7], [-14.34, 1.79, 17.7], [-9.95, 0.89, 19.24], [-12.44, 4.48, 19.24], [-11.85, 0.9, 19.25], [-14.33, 4.48, 19.26], [-9.95, 3.58, 20.81], [-12.44, 1.81, 20.77], [-11.85, 3.59, 20.8], [-14.34, 1.8, 20.8], [-9.96, 0.9, 22.36], [-12.45, 4.5, 22.32], [-11.86, 0.92, 22.33], [-14.33, 4.49, 22.38], [-9.97, 3.48, 23.89], [-12.48, 1.85, 23.84], [-11.83, 3.59, 23.85], [-14.35, 1.83, 23.88], [-5.07, 0.73, 7.04], [-7.56, 4.64, 7.04], [-6.84, 0.9, 6.87], [-9.32, 4.48, 6.87], [-4.97, 3.57, 8.35], [-7.46, 1.8, 8.35], [-6.87, 3.58, 8.39], [-9.35, 1.79, 8.39], [-4.98, 0.89, 9.96], [-7.47, 4.48, 9.96], [-6.88, 0.91, 9.95], [-9.37, 4.47, 9.94], [-4.98, 3.58, 11.5], [-7.47, 1.79, 11.5], [-6.88, 3.58, 11.5], [-9.36, 1.79, 11.5], [-4.98, 0.9, 13.05], [-7.47, 4.48, 13.05], [-6.88, 0.9, 13.05], [-9.36, 4.48, 13.05], [-4.98, 3.58, 14.6], [-7.47, 1.79, 14.6], [-6.88, 3.58, 14.6], [-9.36, 1.79, 14.6], [-4.98, 0.9, 16.15], [-7.47, 4.48, 16.15], [-6.88, 0.9, 16.15], [-9.36, 4.48, 16.15], [-4.98, 3.58, 17.7], [-7.47, 1.79, 17.7], [-6.88, 3.58, 17.7], [-9.36, 1.79, 17.7], [-4.98, 0.89, 19.24], [-7.47, 4.47, 19.24], [-6.88, 0.89, 19.25], [-9.36, 4.47, 19.26], [-4.98, 3.56, 20.79], [-7.47, 1.79, 20.78], [-6.87, 3.57, 20.8], [-9.36, 1.78, 20.8], [-4.96, 0.87, 22.35], [-7.46, 4.48, 22.33], [-6.85, 0.89, 22.35], [-9.36, 4.48, 22.4], [-4.97, 3.5, 23.89], [-7.55, 1.8, 23.82], [-6.84, 3.54, 23.87], [-9.35, 1.8, 23.84], [-0.1, 0.73, 7.04], [-2.59, 4.64, 7.04], [-1.86, 0.9, 6.87], [-4.35, 4.48, 6.87], [-19.89, 3.57, 8.35], [-2.48, 1.8, 8.35], [-1.89, 3.58, 8.39], [-4.38, 1.79, 8.39], [-0.01, 0.89, 9.96], [-2.49, 4.48, 9.96], [-1.91, 0.91, 9.95], [-4.39, 4.47, 9.94], [-0.01, 3.58, 11.5], [-2.49, 1.79, 11.5], [-1.9, 3.58, 11.5], [-4.39, 1.79, 11.5], [-0.01, 0.9, 13.05], [-2.49, 4.48, 13.05], [-1.91, 0.9, 13.05], [-4.39, 4.48, 13.05], [-0.01, 3.58, 14.6], [-2.49, 1.79, 14.6], [-1.91, 3.58, 14.6], [-4.39, 1.79, 14.6], [-0.01, 0.9, 16.15], [-2.49, 4.48, 16.15], [-1.91, 0.9, 16.15], [-4.39, 4.48, 16.15], [-0.01, 3.58, 17.7], [-2.49, 1.79, 17.7], [-1.91, 3.58, 17.7], [-4.39, 1.79, 17.7], [-0.01, 0.89, 19.23], [-2.5, 4.48, 19.24], [-1.91, 0.89, 19.25], [-4.39, 4.47, 19.25], [-0.02, 3.58, 20.76], [-2.49, 1.79, 20.8], [-1.91, 3.58, 20.79], [-4.38, 1.77, 20.8], [-0.02, 0.87, 22.29], [-2.49, 4.47, 22.36], [-1.9, 0.88, 22.37], [-4.39, 4.44, 22.36], [-0.06, 3.55, 23.78], [-2.44, 1.89, 23.88], [-1.86, 3.58, 23.83], [-4.31, 1.77, 23.88], [-15.02, 0.73, 7.04], [-17.5, 4.64, 7.04], [-16.78, 0.9, 6.87], [-19.26, 4.48, 6.87], [-14.91, 3.57, 8.35], [-17.4, 1.8, 8.35], [-16.81, 3.58, 8.39], [-19.3, 1.79, 8.39], [-14.92, 0.89, 9.96], [-17.41, 4.48, 9.96], [-16.82, 0.91, 9.95], [-19.31, 4.47, 9.94], [-14.92, 3.58, 11.5], [-17.41, 1.79, 11.5], [-16.82, 3.58, 11.5], [-19.3, 1.79, 11.5], [-14.92, 0.9, 13.05], [-17.41, 4.48, 13.05], [-16.82, 0.9, 13.05], [-19.31, 4.48, 13.05], [-14.92, 3.58, 14.6], [-17.41, 1.79, 14.6], [-16.82, 3.58, 14.6], [-19.31, 1.79, 14.6], [-14.92, 0.9, 16.15], [-17.41, 4.48, 16.15], [-16.82, 0.9, 16.15], [-19.31, 4.48, 16.15], [-14.92, 3.58, 17.7], [-17.41, 1.79, 17.7], [-16.82, 3.58, 17.7], [-19.31, 1.79, 17.7], [-14.93, 0.9, 19.24], [-17.41, 4.48, 19.24], [-16.82, 0.9, 19.25], [-19.3, 4.48, 19.24], [-14.93, 3.59, 20.8], [-17.41, 1.8, 20.79], [-16.82, 3.59, 20.79], [-19.31, 1.79, 20.78], [-14.95, 0.9, 22.33], [-17.4, 4.48, 22.35], [-16.83, 0.9, 22.37], [-19.29, 4.47, 22.3], [-15.02, 3.57, 23.89], [-17.45, 1.89, 23.86], [-16.84, 3.57, 23.85], [-19.3, 1.8, 23.82], [-17.72, 2.7, 39.21], [-19.72, 1.36, 37.89], [-19.71, 4.03, 37.89], [-1.82, 0.01, 36.69], [-19.71, 2.7, 35.53], [-1.81, 1.35, 34.25], [-1.81, 4.04, 34.25], [-19.71, 0.01, 32.95], [-17.72, 2.7, 31.82], [-19.73, 1.34, 30.49], [-19.7, 4.02, 30.49], [-1.81, 5.31, 29.19], [-19.74, 2.59, 27.98], [-17.59, 1.42, 26.67], [-17.87, 4.11, 26.89], [-19.66, 0.34, 25.45], [-1.81, 2.7, 39.21], [-3.81, 1.36, 37.89], [-3.8, 4.03, 37.89], [-5.79, 0.01, 36.69], [-3.8, 2.7, 35.53], [-5.79, 1.35, 34.25], [-5.79, 4.04, 34.25], [-3.8, 0.01, 32.95], [-1.81, 2.7, 31.82], [-3.79, 1.33, 30.51], [-3.77, 4.01, 30.53], [-5.79, 5.35, 29.32], [-3.76, 2.58, 28.07], [-1.91, 1.31, 26.56], [-1.82, 4.0, 26.89], [-4.04, 0.18, 25.53], [-5.79, 2.7, 39.21], [-7.78, 1.36, 37.89], [-7.78, 4.03, 37.89], [-9.77, 0.01, 36.69], [-7.78, 2.7, 35.53], [-9.77, 1.35, 34.25], [-9.77, 4.04, 34.25], [-7.78, 0.01, 32.95], [-5.79, 2.7, 31.82], [-7.79, 1.35, 30.56], [-7.8, 4.03, 30.49], [-9.77, 0.06, 29.23], [-7.89, 2.67, 28.08], [-5.95, 1.26, 26.96], [-5.73, 3.93, 27.02], [-7.59, 4.94, 25.46], [-9.77, 2.7, 39.21], [-11.76, 1.36, 37.89], [-11.76, 4.03, 37.89], [-13.75, 0.01, 36.69], [-11.76, 2.7, 35.53], [-13.75, 1.35, 34.25], [-13.75, 4.04, 34.25], [-11.76, 0.01, 32.95], [-9.77, 2.7, 31.82], [-11.74, 1.39, 30.54], [-11.75, 4.07, 30.53], [-13.75, 0.02, 29.31], [-11.69, 2.88, 28.08], [-9.87, 1.32, 26.92], [-9.74, 4.01, 26.56], [-11.86, 5.13, 25.5], [-13.74, 2.7, 39.21], [-15.74, 1.36, 37.89], [-15.74, 4.03, 37.89], [-17.72, 0.01, 36.69], [-15.73, 2.7, 35.53], [-17.72, 1.35, 34.25], [-17.72, 4.04, 34.25], [-15.73, 0.01, 32.95], [-13.75, 2.7, 31.82], [-15.74, 1.4, 30.48], [-15.77, 4.08, 30.55], [-17.74, 0.03, 29.2], [-15.8, 2.85, 28.07], [-13.66, 1.5, 27.14], [-13.88, 4.16, 26.79], [-15.4, 0.54, 25.44]], "relaxed_positions_A": [[-10.05, 0.73, 7.04], [-12.53, 4.64, 7.04], [-11.81, 0.9, 6.87], [-14.29, 4.48, 6.87], [-9.94, 3.57, 8.35], [-12.43, 1.8, 8.35], [-11.84, 3.58, 8.39], [-14.32, 1.79, 8.39], [-9.95, 0.89, 9.96], [-12.44, 4.48, 9.96], [-11.85, 0.91, 9.95], [-14.34, 4.47, 9.94], [-9.95, 3.58, 11.5], [-12.44, 1.79, 11.5], [-11.85, 3.58, 11.5], [-14.33, 1.79, 11.5], [-9.95, 0.9, 13.05], [-12.44, 4.48, 13.05], [-11.85, 0.9, 13.05], [-14.34, 4.48, 13.05], [-9.95, 3.58, 14.6], [-12.44, 1.79, 14.6], [-11.85, 3.58, 14.6], [-14.34, 1.79, 14.6], [-9.95, 0.9, 16.15], [-12.44, 4.48, 16.15], [-11.85, 0.9, 16.15], [-14.34, 4.48, 16.15], [-9.95, 3.58, 17.7], [-12.44, 1.79, 17.7], [-11.85, 3.58, 17.7], [-14.34, 1.79, 17.7], [-9.95, 0.89, 19.25], [-12.43, 4.48, 19.25], [-11.85, 0.9, 19.25], [-14.33, 4.48, 19.26], [-9.94, 3.57, 20.83], [-12.44, 1.8, 20.79], [-11.84, 3.59, 20.8], [-14.33, 1.8, 20.8], [-9.95, 0.89, 22.38], [-12.44, 4.5, 22.34], [-11.85, 0.92, 22.34], [-14.32, 4.48, 22.39], [-9.95, 3.47, 23.94], [-12.47, 1.84, 23.87], [-11.82, 3.59, 23.87], [-14.34, 1.81, 23.9], [-5.07, 0.73, 7.04], [-7.56, 4.64, 7.04], [-6.84, 0.9, 6.87], [-9.32, 4.48, 6.87], [-4.97, 3.57, 8.35], [-7.46, 1.8, 8.35], [-6.87, 3.58, 8.39], [-9.35, 1.79, 8.39], [-4.98, 0.89, 9.96], [-7.47, 4.48, 9.96], [-6.88, 0.91, 9.95], [-9.37, 4.47, 9.94], [-4.98, 3.58, 11.5], [-7.47, 1.79, 11.5], [-6.88, 3.58, 11.5], [-9.36, 1.79, 11.5], [-4.98, 0.9, 13.05], [-7.47, 4.48, 13.05], [-6.88, 0.9, 13.05], [-9.36, 4.48, 13.05], [-4.98, 3.58, 14.6], [-7.47, 1.79, 14.6], [-6.88, 3.58, 14.6], [-9.36, 1.79, 14.6], [-4.98, 0.9, 16.15], [-7.47, 4.48, 16.15], [-6.88, 0.9, 16.15], [-9.36, 4.48, 16.15], [-4.98, 3.58, 17.7], [-7.47, 1.79, 17.7], [-6.88, 3.58, 17.7], [-9.36, 1.79, 17.7], [-4.98, 0.89, 19.25], [-7.47, 4.47, 19.25], [-6.87, 0.89, 19.25], [-9.36, 4.47, 19.26], [-4.97, 3.56, 20.8], [-7.47, 1.78, 20.8], [-6.88, 3.57, 20.8], [-9.36, 1.78, 20.8], [-4.95, 0.87, 22.36], [-7.46, 4.47, 22.35], [-6.84, 0.88, 22.36], [-9.35, 4.47, 22.41], [-4.94, 3.5, 23.89], [-7.53, 1.8, 23.85], [-6.82, 3.55, 23.9], [-9.33, 1.8, 23.83], [-0.1, 0.73, 7.04], [-2.59, 4.64, 7.04], [-1.86, 0.9, 6.87], [-4.35, 4.48, 6.87], [-19.89, 3.57, 8.35], [-2.48, 1.8, 8.35], [-1.89, 3.58, 8.39], [-4.38, 1.79, 8.39], [-0.01, 0.89, 9.96], [-2.49, 4.48, 9.96], [-1.91, 0.91, 9.95], [-4.39, 4.47, 9.94], [-0.01, 3.58, 11.5], [-2.49, 1.79, 11.5], [-1.9, 3.58, 11.5], [-4.39, 1.79, 11.5], [-0.01, 0.9, 13.05], [-2.49, 4.48, 13.05], [-1.91, 0.9, 13.05], [-4.39, 4.48, 13.05], [-0.01, 3.58, 14.6], [-2.49, 1.79, 14.6], [-1.91, 3.58, 14.6], [-4.39, 1.79, 14.6], [-0.01, 0.9, 16.15], [-2.49, 4.48, 16.15], [-1.91, 0.9, 16.15], [-4.39, 4.48, 16.15], [-0.01, 3.58, 17.7], [-2.49, 1.79, 17.7], [-1.91, 3.58, 17.7], [-4.39, 1.79, 17.7], [-0.01, 0.89, 19.24], [-2.5, 4.48, 19.25], [-1.91, 0.9, 19.26], [-4.39, 4.47, 19.25], [-0.01, 3.58, 20.78], [-2.48, 1.79, 20.82], [-1.91, 3.59, 20.78], [-4.38, 1.77, 20.8], [-0.01, 0.88, 22.32], [-2.48, 4.47, 22.37], [-1.89, 0.89, 22.38], [-4.38, 4.44, 22.35], [-0.05, 3.56, 23.81], [-2.43, 1.88, 23.92], [-1.85, 3.57, 23.82], [-4.3, 1.75, 23.89], [-15.02, 0.73, 7.04], [-17.5, 4.64, 7.04], [-16.78, 0.9, 6.87], [-19.26, 4.48, 6.87], [-14.91, 3.57, 8.35], [-17.4, 1.8, 8.35], [-16.81, 3.58, 8.39], [-19.3, 1.79, 8.39], [-14.92, 0.89, 9.96], [-17.41, 4.48, 9.96], [-16.82, 0.91, 9.95], [-19.31, 4.47, 9.94], [-14.92, 3.58, 11.5], [-17.41, 1.79, 11.5], [-16.82, 3.58, 11.5], [-19.3, 1.79, 11.5], [-14.92, 0.9, 13.05], [-17.41, 4.48, 13.05], [-16.82, 0.9, 13.05], [-19.31, 4.48, 13.05], [-14.92, 3.58, 14.6], [-17.41, 1.79, 14.6], [-16.82, 3.58, 14.6], [-19.31, 1.79, 14.6], [-14.92, 0.9, 16.15], [-17.41, 4.48, 16.15], [-16.82, 0.9, 16.15], [-19.31, 4.48, 16.15], [-14.92, 3.58, 17.7], [-17.41, 1.79, 17.7], [-16.82, 3.58, 17.7], [-19.31, 1.79, 17.7], [-14.92, 0.9, 19.25], [-17.41, 4.48, 19.25], [-16.82, 0.9, 19.25], [-19.3, 4.48, 19.24], [-14.93, 3.59, 20.82], [-17.4, 1.8, 20.81], [-16.82, 3.59, 20.79], [-19.3, 1.79, 20.79], [-14.94, 0.9, 22.35], [-17.4, 4.48, 22.37], [-16.82, 0.9, 22.38], [-19.29, 4.47, 22.31], [-15.0, 3.57, 23.93], [-17.44, 1.9, 23.87], [-16.81, 3.57, 23.84], [-19.29, 1.79, 23.86], [-17.74, 2.7, 39.34], [-19.74, 1.36, 38.02], [-19.73, 4.03, 38.02], [-1.84, 0.01, 36.82], [-19.73, 2.7, 35.65], [-1.83, 1.35, 34.37], [-1.83, 4.04, 34.37], [-19.73, 0.01, 33.07], [-17.74, 2.7, 31.95], [-19.75, 1.4, 30.57], [-19.72, 4.08, 30.66], [-1.83, 5.37, 29.31], [-19.81, 2.6, 28.06], [-17.63, 1.41, 26.8], [-17.93, 4.11, 27.03], [-19.66, 0.32, 25.5], [-1.83, 2.7, 39.34], [-3.83, 1.36, 38.02], [-3.82, 4.03, 38.02], [-5.81, 0.01, 36.82], [-3.82, 2.7, 35.65], [-5.81, 1.35, 34.37], [-5.81, 4.04, 34.37], [-3.82, 0.01, 33.07], [-1.83, 2.7, 31.95], [-3.84, 1.36, 30.6], [-3.78, 4.05, 30.69], [-5.82, 5.36, 29.41], [-3.79, 2.54, 28.15], [-1.92, 1.29, 26.58], [-1.92, 4.01, 27.08], [-4.07, 0.16, 25.57], [-5.81, 2.7, 39.34], [-7.81, 1.36, 38.02], [-7.8, 4.03, 38.02], [-9.79, 0.01, 36.82], [-7.8, 2.7, 35.65], [-9.79, 1.35, 34.37], [-9.79, 4.04, 34.37], [-7.8, 0.01, 33.07], [-5.81, 2.7, 31.95], [-7.82, 1.31, 30.72], [-7.8, 3.98, 30.56], [-9.8, 0.01, 29.33], [-7.93, 2.65, 28.16], [-5.98, 1.26, 27.0], [-5.77, 3.92, 27.17], [-7.55, 4.91, 25.51], [-9.79, 2.7, 39.34], [-11.78, 1.36, 38.02], [-11.78, 4.03, 38.02], [-13.77, 0.01, 36.82], [-11.78, 2.7, 35.65], [-13.77, 1.35, 34.37], [-13.77, 4.04, 34.37], [-11.78, 0.01, 33.07], [-9.79, 2.7, 31.95], [-11.76, 1.31, 30.74], [-11.78, 3.99, 30.56], [-13.76, -0.01, 29.39], [-11.74, 2.91, 28.09], [-9.94, 1.33, 27.08], [-9.75, 4.04, 26.57], [-11.87, 5.15, 25.53], [-13.76, 2.7, 39.34], [-15.76, 1.36, 38.02], [-15.76, 4.03, 38.02], [-17.74, 0.01, 36.82], [-15.75, 2.7, 35.65], [-17.74, 1.35, 34.37], [-17.74, 4.04, 34.37], [-15.75, 0.01, 33.07], [-13.77, 2.7, 31.95], [-15.72, 1.42, 30.55], [-15.81, 4.1, 30.69], [-17.75, 0.09, 29.3], [-15.83, 2.9, 28.16], [-13.73, 1.52, 27.28], [-13.93, 4.18, 26.75], [-15.4, 0.62, 25.5]], "largest_force_eV_per_A": 0.039}, "run_times": ["structure search with the learned potential PET-MAD and D3 (272 atoms): 759 s on 16 vCPUs (AMD EPYC).", "r²SCAN+rVV10 potentials and edges of a bulk crystal in our DFT code (4 atoms): 4 s on 16 vCPUs (AMD EPYC).", "HSE06 band edges of a bulk crystal in our DFT code (4 atoms): 8 s on 16 vCPUs (Intel Xeon).", "r²SCAN+rVV10 relaxation of a slab in our DFT code, 3 runs (80 to 272 atoms): 161 to 2,638 s each on 16 vCPUs (AMD EPYC, Intel Xeon).", "r²SCAN+rVV10 single point of a slab in our DFT code, 3 runs (80 to 272 atoms): 112 to 851 s each on 16 vCPUs (AMD EPYC)."]}